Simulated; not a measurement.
{"property": "how strain changes a point defect's energies", "host": "polar Hf0.5Zr0.5O2 with its cations ordered", "formula": "HfZrO4", "defect": "Al on a site of Zr paired with Y on a site of Hf", "symbol": "Al_Zr–Y_Hf", "method": "Plane-wave PAW DFT, in a supercell of 144 sites with one k-point away from Γ, Gaussian smearing of 0.01 eV and no symmetry, at 0 K and without vibrations, dispersion or spin–orbit coupling. Each charge starts from its own lowest site, structure and spin, which a search of many sites, rebonded shapes and random moves had found in r²SCAN and HSE06, without strain and with an older build. HSE06 relaxed the atoms to 0.005 eV/Å without strain, and to 0.01 at each strain of the series. DD-r²SCAN and r²SCAN each moved the atoms again, without strain. Each method has its own lattice and elastic constants, and its cutoff's middle is 510 eV in HSE06, 570 eV in DD-r²SCAN and 570 eV in r²SCAN. DD-r²SCAN is a dielectric-dependent global hybrid on r²SCAN, whose 20.5% of exact exchange is the inverse of r²SCAN's optical permittivity. Each relaxed cell was searched for lower electronic states. A strained one starts from the unstrained structure and magnetic order, so another form may come lower under strain. Dipoles come from the stress less the perfect supercell's, averaged over the defect's own symmetry. Charged formation energies have Kumagai and Oba's correction, with r²SCAN's static permittivity and its slope in the strain. Their dipoles take the band edge's own slope, in place of the program's estimated offset.", "known_error": "Against measurements, and as a share of their mean size, HSE06 missed the volumes of 12 dopants in Si, Ge, GaAs and diamond by 20% on average, the pressure shifts of 16 levels in Si, Ge, GaAs and InP by 19%, and the traceless dipoles of 6 defects in Si and diamond by 26%, with every clear sign right. Most of those levels' shifts are largely the band's own. No other host was checked, and so no oxide or nitride.", "definitions": "Strain and stress are positive in tension. The conventional cell's a lies along x and its b in the plane of x and y, and tensors are listed as xx, yy, zz, yz, xz and xy. The elastic dipole is minus the formation energy's slope in the strain, with the atoms' chemical potentials fixed. The relaxation volume is that energy's slope in the pressure, where 1 Å³ is 6.24 meV/GPa. It's the crystal's change of volume at a fixed number of sites. An atom's listed neighbours are only its nearest, and may leave out bonds that are over about a tenth longer. A charged defect's values depend on where its electrons go, and have the Fermi level tied to the valence band's top unless they name the conduction band. Where a strain splits either edge, dipoles and slopes take its mean, while the series takes the highest valence state and the lowest conduction one. Under biaxial strain the crystal is a film on the named plane with a free face, and under uniaxial stress a bar along the named direction with free sides, both by linear elasticity. The values hold only for the printed form and its copies under the host's symmetry. Any form on an unlike site or along an unlike bond wasn't strained, though it can lie close in energy and have slopes of the other sign.", "notes": ["By the search it can also take the charge +1, at which it wasn't strained.", "At a biaxial strain of -2% in HSE06, the charge -2 may have changed its form, as an atom moved 0.35 Å.", "At a biaxial strain of -1% in HSE06, the charge -2 may have changed its form, as an atom moved 0.33 Å.", "At a uniaxial strain of -1% in HSE06, the charge -2 may have changed its form, as an atom moved 0.33 Å."], "host_crystal": {"space_group": "Pc", "a_b_c_Å": {"HSE06": [5.256, 5.046, 5.072], "DD-r²SCAN": [5.242, 5.034, 5.059], "r²SCAN": [5.265, 5.051, 5.078]}, "β_in_HSE06_degrees": 90.2, "volume_per_atom_Å3": {"HSE06": 11.21, "DD-r²SCAN": 11.13, "r²SCAN": 11.25}, "bulk_modulus_GPa": {"HSE06": 215, "DD-r²SCAN": 227, "r²SCAN": 214}, "elastic_constants_in_HSE06_GPa": {"C11": 370, "C12": 141, "C13": 105, "C22": 415, "C23": 132, "C25": 3, "C33": 406, "C35": 3, "C44": 95, "C46": -2, "C55": 88, "C66": 130}, "band_gap_eV": {"HSE06": 5.63, "DD-r²SCAN": 6.36, "r²SCAN": 4.47}, "gap_under_pressure_meV_per_GPa": {"HSE06": 10.9, "DD-r²SCAN": 13.5, "r²SCAN": 13.0}, "dipole_to_add_per_unit_charge_for_the_conduction_band_in_HSE06_eV": [-0.3, 3.6, 4.3, 0.0, 0.6, 0.0]}, "states": [{"charge": 0, "net_spin_μB": 0, "structure_in_HSE06": {"point_group_within_0.1_Å": "1", "in_words": "One Al has 6 O at 1.84 to 2.10 Å, and lies 0.47 Å from a site of Zr, which in the perfect crystal has 7 neighbours at a mean 2.16 Å. One Y has 7 O at 2.18 to 2.38 Å, and lies on a site of Hf, which in the perfect crystal has 7 neighbours at a mean 2.15 Å. The host's other largest moves are O by 0.88 Å and O by 0.43 Å.", "nearest_atoms_Å": ["Al 1.05 0.12 1.43", "Y -1.05 -0.12 -1.43", "O 2.50 0.89 2.25", "O -0.06 1.26 2.42", "O 1.31 -1.40 0.33", "O 0.68 -1.03 2.94", "O 0.31 1.21 -0.01", "O -0.14 -1.29 0.43", "O -1.99 -1.89 -2.28", "O -2.46 0.97 -0.13", "O 0.68 -1.21 -2.37", "O 0.07 1.33 -2.73", "O -2.68 0.95 -2.76"]}, "Bader_charges_and_volumes_in_HSE06": "Al +2.59 e and 3.4 Å³; Y +2.28 e and 11.6 Å³; the perfect host's Hf +2.78 e and 9.7 Å³; the perfect host's O -1.38 e and 11.9 Å³; the perfect host's Zr +2.74 e and 9.8 Å³", "elastic_dipole_eV": {"HSE06": [4.4, 10.9, 11.6, -0.2, -0.1, -1.0], "DD-r²SCAN": [4.1, 11.0, 12.1, 0.0, -0.2, -1.0], "r²SCAN": [4.0, 10.8, 11.7, 0.0, -0.2, -0.9]}, "relaxation_volume_Å3": {"HSE06": 6.5, "DD-r²SCAN": 6.3, "r²SCAN": 6.5}, "slopes_of_the_formation_energy": {"meV_per_%_of_biaxial_strain": {"(0 0 1)": {"HSE06": -85, "DD-r²SCAN": -78, "r²SCAN": -77}}, "meV_per_%_of_strain_under_uniaxial_stress": {"[1 0 0]": {"HSE06": 6, "DD-r²SCAN": 13, "r²SCAN": 13}}}}, {"charge": -2, "net_spin_μB": 0, "structure_in_HSE06": {"point_group_within_0.1_Å": "1", "in_words": "One Al has 6 O at 1.86 to 2.12 Å, and lies 0.30 Å from a site of Zr, which in the perfect crystal has 7 neighbours at a mean 2.16 Å. One Y has 7 O at 2.14 to 2.41 Å, and lies 0.15 Å from a site of Hf, which in the perfect crystal has 7 neighbours at a mean 2.15 Å. The host's other largest moves are O by 0.31 Å.", "nearest_atoms_Å": ["Al -0.23 1.23 1.33", "Y 0.23 -1.23 -1.33", "O 0.82 -0.12 0.60", "O -0.64 0.35 2.95", "O -1.76 0.33 0.41", "O 1.21 2.28 2.25", "O -1.34 2.65 2.37", "O -0.70 0.43 -2.30", "O -0.98 2.61 -0.10", "O -1.18 -2.40 -0.08", "O 2.07 -0.25 -2.21", "O 1.55 -2.67 -0.08", "O 1.38 -2.74 -2.70", "O -1.37 -2.39 -2.71"]}, "Bader_charges_and_volumes_in_HSE06": "Al +2.58 e and 3.6 Å³; Y +2.27 e and 11.5 Å³", "elastic_dipole_eV": {"HSE06": [4.5, 7.9, 8.8, -5.2, -4.6, 3.1], "DD-r²SCAN": [2.0, 7.4, 9.9, -7.5, -3.5, 0.4], "r²SCAN": [4.5, 7.9, 9.1, -5.3, -4.7, 3.1]}, "relaxation_volume_Å3": {"HSE06": 5.2, "DD-r²SCAN": 4.5, "r²SCAN": 5.3}, "relaxation_volume_with_the_Fermi_level_at_the_conduction_band_Å3": {"HSE06": 1.7, "DD-r²SCAN": 0.2, "r²SCAN": 1.2}, "slopes_of_the_formation_energy": {"meV_per_%_of_biaxial_strain": {"(0 0 1)": {"HSE06": -74, "DD-r²SCAN": -34, "r²SCAN": -69}}, "meV_per_%_of_strain_under_uniaxial_stress": {"[1 0 0]": {"HSE06": -8, "DD-r²SCAN": 20, "r²SCAN": -4}}}}], "levels": [{"transition": "(0/-2)", "notes": ["These charges' lowest forms are different centres, on unlike sites, along unlike axes or with their parts exchanged. So this level and its shifts hold only if the defect can move from one to the other."], "above_the_valence_band_eV": {"HSE06": 1.49, "DD-r²SCAN": 1.74, "r²SCAN": 0.62}, "growth_of_its_distance_from_the_valence_band_meV_per_GPa": {"HSE06": -4, "DD-r²SCAN": -6, "r²SCAN": -4}, "growth_of_its_distance_from_the_conduction_band_meV_per_GPa": {"HSE06": 15, "DD-r²SCAN": 19, "r²SCAN": 17}}], "agreement_of_the_methods": "Each of the defect's volumes and slopes has 3 methods. Of the 9 that aren't close to zero, they differ on the sign of 1 (the uniaxial slope for the charge -2 on [1 0 0]), and their range is a median 37% of the largest size. They agree on the order of the charges' volumes.", "series_in_HSE06": {"hydrostatic_pressure": {"volume_change_%": [-1.5, 0.0, 1.5], "pressure_GPa": [3.38, 0.0, -3.06], "band_gap_eV": [5.668, 5.627, 5.598], "charge_0": {"change_in_formation_energy_meV": [126, 0, -133], "mean_distance_from_Al_to_its_5_nearest_O_Å": [1.895, 1.898, 1.901], "mean_distance_from_Y_to_its_7_nearest_O_Å": [2.272, 2.283, 2.295]}, "charge_-2": {"change_in_formation_energy_meV": [94, 0, -109], "mean_distance_from_Al_to_its_5_nearest_O_Å": [1.919, 1.967, 1.983], "mean_distance_from_Y_to_its_6_nearest_O_Å": [2.255, 2.263, 2.272]}, "(0/-2)_between_different_centres_above_the_valence_band_eV": [1.476, 1.492, 1.505]}, "biaxial_strain_on_(0 0 1)": {"strain_%": [-2.0, -1.0, 0.0, 1.0, 2.0], "stress_GPa": [-10.21, -4.89, 0.0, 4.36, 8.01], "volume_change_per_unit_strain": 1.42, "band_gap_eV": [5.648, 5.638, 5.627, 5.625, 5.643], "rise_of_the_valence_top_beyond_its_mean_slope_meV": [0, -1, 0, -4, -19], "charge_0": {"change_in_formation_energy_meV": [112, 71, 0, -97, -214], "mean_distance_from_Al_to_its_5_nearest_O_Å": [1.897, 1.897, 1.898, 1.898, 1.898], "mean_distance_from_Y_to_its_7_nearest_O_Å": [2.266, 2.274, 2.283, 2.293, 2.303]}, "charge_-2": {"change_in_formation_energy_meV": [21, 29, 0, -91, -212], "mean_distance_from_Al_to_its_5_nearest_O_Å": [1.903, 1.915, 1.967, 1.989, 2.011], "mean_distance_from_Y_to_its_6_nearest_O_Å": [2.249, 2.257, 2.263, 2.271, 2.278]}, "(0/-2)_between_different_centres_above_the_valence_band_eV": [1.446, 1.471, 1.492, 1.495, 1.493]}, "uniaxial_stress_along_[1 0 0]": {"strain_%": [-1.0, 0.0, 1.0], "stress_GPa": [-3.24, 0.0, 2.98], "volume_change_per_unit_strain": 0.55, "band_gap_eV": [5.607, 5.627, 5.648], "charge_0": {"change_in_formation_energy_meV": [-12, 0, 0], "mean_distance_from_Al_to_its_5_nearest_O_Å": [1.899, 1.898, 1.896], "mean_distance_from_Y_to_its_7_nearest_O_Å": [2.28, 2.283, 2.287]}, "charge_-2": {"change_in_formation_energy_meV": [-18, 0, -16], "mean_distance_from_Al_to_its_5_nearest_O_Å": [1.922, 1.967, 1.975], "mean_distance_from_Y_to_its_6_nearest_O_Å": [2.264, 2.263, 2.264]}, "(0/-2)_between_different_centres_above_the_valence_band_eV": [1.49, 1.492, 1.484]}}, "run_times": ["HSE06 relaxation and search for lower states of the perfect supercell, in the DFT code (144 atoms): 38 s on one H100.", "HSE06 relaxation and search for lower states, in the DFT code, 3 runs (144 atoms): 39 to 44 s each on one H100.", "HSE06 relaxations and searches for lower states under strain of the perfect supercell, in the DFT code, 2 runs (144 atoms): 71 to 140 s each on one H200.", "HSE06 relaxations and searches for lower states under strain of the perfect supercell, in the DFT code (144 atoms): 72 s on one H100.", "HSE06 relaxations and searches for lower states under strain, in the DFT code, 2 runs (144 atoms): 276 s each on one H100.", "DD-r²SCAN relaxation and search for lower states of the perfect supercell, in the DFT code (144 atoms): 51 s on one H100.", "DD-r²SCAN relaxation and search for lower states, in the DFT code, 2 runs (144 atoms): 64 to 68 s each on one H100.", "r²SCAN relaxation and search for lower states of the perfect supercell, in the DFT code (144 atoms): 185 s on 8 vCPUs (AMD EPYC).", "r²SCAN relaxation and search for lower states, in the DFT code, 2 runs (144 atoms): 318 to 372 s each on 8 vCPUs (AMD EPYC 9755)."]}